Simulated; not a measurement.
{"material": "Pnma GeS(001) on Fd-3m MgSc₂S₄(110)", "family": "junctions of semiconductors and insulators", "design": {"substrate": "MgSc2S4", "film": "GeS", "fit": 1}, "method": "One abrupt interface between two stoichiometric slabs in vacuum, at 0 K, with the film strained to the substrate. Indices are on the axes of each space group's standard setting. Each crystal was relaxed beforehand in r²SCAN+rVV10 in VASP. The learned potential PET-MAD ranked its faces and endings, and with D3 chose the arrangement, and but for magnetic metals and some other magnets set the film's thinning and inner displacements and each slab's far face, which DFT holds as they are. r²SCAN+rVV10 in our DFT code (PAW, 480 eV, dipole correction) relaxed up to 6 Å on each side of the interface, and the same atoms of each slab alone, for up to three pairs of endings. The values are those of the pair with the highest work of separation less the cost of its two cuts, which is the potential's less what the bare slabs gain in DFT. Band edges are those of the unstrained bulk crystals in HSE06, plus any spin–orbit shift from r²SCAN in VASP, lined up by the atoms' potentials in each slab's middle, and followed to the interface along any field there.", "check_against_measurements": {"summary": "The valence offsets were compared with published measurements on 103 pairs, whatever face was measured, and the conduction offsets on 40, many of them derived from measured gaps. They were 0.91 and 0.93 eV off (root mean square). Half of the valence offsets were within 0.38 eV, but 19 missed by over 1 eV, and the worst by 3.9 eV. Sorted afterwards, those with a face that is said to be made neutral by a partly filled plane, or with a warning of a field, did no better than predicting no change, and those with a gap of over 6 eV were about 1.2 eV off. The work and the dipole are unchecked. About a fifth of the library was added after this comparison: most of its magnets, ordered alloys and semimetals, every crystal of over 24 atoms, and those with Pr, Nd or a noble gas.", "properties": {"valence offset": {"bar": "missed, with a mean error in a change of 0.92 eV, against a bar of 0.35 and 1.76 for predicting no change", "least_change_taken_as_resolved": "0.95 eV"}, "conduction offset": {"bar": "missed, with a mean error in a change of 0.70 eV, against a bar of 0.35 and 1.42 for predicting no change", "least_change_taken_as_resolved": "0.95 eV"}}}, "known_limit": "Our DFT code often warns that a k-mesh, which is shifted off Γ, lacks the crystal's symmetry. For 107 bulk crystals with that warning, the HSE06 gaps were within 0.1 eV of VASP's. Its effect on the slabs is untested.", "warnings": ["Nothing tests how far the two crystals would react in time, or whether this interface could be grown. Other faces, endings or oxygen contents can give very different values."], "caution": "Some of these results are doubtful; see the notes after them.", "substrate": {"formula": "MgSc2S4", "space_group": "Fd-3m", "lattice_lengths_A": [10.634, 10.634, 10.634], "face": "(110)", "cells_in_the_ending": 1, "outer_planes_before_relaxing": "ScS₂, Mg₂Sc₂S₄ at 2.0 Å (the cut goes through a plane of Sc₂S₄, and leaves it partly filled, with ScS₂)", "on_the_relaxed_bare_face": "each element's outermost atom lies at a depth of 0.0 Å for S, 0.4 Å for Sc and 1.6 Å for Mg", "hse06_gap_eV": 2.61, "r2scan_rvv10_gap_without_spin_orbit_coupling_eV": 1.96, "spin_orbit_coupling_included": false, "bare_ionisation_energy_eV": 6.32, "bare_electron_affinity_eV": 3.71}, "film": {"formula": "GeS", "space_group": "Pnma", "lattice_lengths_A": [10.519, 3.602, 4.409], "face": "(001)", "cells_in_the_ending": 1, "outer_planes_before_relaxing": "Ge, S₂ at 1.6 Å, Ge at 2.2 Å", "on_the_relaxed_bare_face": "each element's outermost atom lies at a depth of 0.0 Å for Ge and 1.2 Å for S", "note": "The lattice lengths are the unstrained crystal's, and the bare levels the strained film's.", "hse06_gap_eV": 1.69, "r2scan_rvv10_gap_without_spin_orbit_coupling_eV": 1.3, "spin_orbit_coupling_included": true, "bare_ionisation_energy_eV": 5.1, "bare_electron_affinity_eV": 3.41}, "fit": "2 cells of GeS(001) on 1 of MgSc₂S₄(110), with [010] along [1-10], in 80.0 Å² and 150 atoms; the film is strained by +4.4% and +1.1% in the plane and −4.2% along its normal", "values": {"valence_offset_eV": 1.48, "conduction_offset_eV": 0.56, "work_of_separation_J_per_m2": 0.51, "shortest_distance_across_A": 2.24, "interface_dipole_eV": 0.27, "alignment": "staggered (type II), with the lower conduction edge in MgSc₂S₄ and the higher valence edge in GeS"}, "standard_errors": {}, "definitions": {"valence_offset_eV": "The film's valence edge less the substrate's.", "conduction_offset_eV": "The film's conduction edge less the substrate's.", "work_of_separation_J_per_m2": "The energy to part the interface into two relaxed slabs, with the film still strained.", "shortest_distance_across_A": "The shortest distance between an atom of the substrate and one of the film.", "interface_dipole_eV": "How far joining raises the film's levels against the substrate's, from where a common vacuum level puts them."}, "search": ["the learned potential PET-MAD, with D3's dispersion, relaxed 32 placings, and has a work of separation of 0.53 J/m² for this one", "MgSc₂S₄ ends, before relaxing and in one cell of its face, in ScS₂, Mg₂Sc₂S₄ at 2.0 Å (the cut goes through a plane of Sc₂S₄, and leaves it partly filled, with ScS₂)", "GeS ends, before relaxing and in one cell of its face, in Ge, S₂ at 1.6 Å, Ge at 2.2 Å"], "other_endings": [], "bonding": "shortest distance across 2.24 Å (Ge–S, the film's atom first); contacts within 1.17 times their covalent radii and 0.7 Å of both atoms' shortest: Ge–S 1.3 per nm² at 2.24 Å, S–Sc 1.3 per nm² at 2.46 Å, Ge–Mg 1.3 per nm² at 2.93 Å", "structure": {"cell_A": [[7.52, 0.0, 0.0], [0.0, 10.634, 0.0], [0.0, 0.0, 56.0]], "symbols": "S Sc S Mg Mg Sc Sc S S S S S S Sc Sc S S Mg Mg Sc Sc S S S S S S Sc Sc S S Mg Mg Sc Sc S S S S S S Sc Sc S S Mg Mg Sc Sc S S S S S S Sc Sc S S Mg Mg Sc Sc S S S S S Sc S Ge S S Ge Ge S S Ge Ge S S Ge Ge S S Ge Ge S S Ge Ge S S Ge Ge S S Ge Ge S S Ge Ge S S Ge Ge S S Ge Ge S S Ge Ge S S Ge Ge S S Ge Ge S S Ge Ge S S Ge Ge S S Ge Ge S S Ge Ge S S Ge Ge S S Ge Ge S S Ge", "substrate_atoms": 70, "positions_from_the_learned_potential_A": [[3.78, 6.37, 7.25], [3.76, 4.11, 7.77], [3.76, 1.55, 7.59], [3.76, 7.93, 9.08], [7.52, 5.18, 9.65], [2.06, 1.17, 9.43], [5.46, 1.18, 9.43], [5.6, 3.83, 9.39], [5.71, 9.4, 9.33], [1.92, 3.83, 9.38], [1.8, 9.39, 9.33], [3.76, 1.48, 11.2], [0.0, 1.29, 10.98], [0.0, 9.35, 11.09], [3.76, 4.07, 11.28], [3.76, 6.58, 11.3], [7.52, 6.78, 11.34], [0.0, 2.66, 13.09], [3.76, 0.0, 13.09], [5.64, 6.65, 13.09], [1.88, 6.65, 13.09], [1.77, 9.23, 13.09], [1.99, 4.07, 13.09], [5.75, 9.23, 13.09], [5.53, 4.07, 13.09], [0.0, 6.72, 14.86], [3.76, 6.57, 14.86], [3.76, 3.99, 14.97], [0.0, 9.3, 14.97], [0.0, 1.25, 15.08], [3.76, 1.41, 15.08], [3.76, 7.98, 16.85], [0.0, 5.32, 16.85], [1.88, 1.33, 16.85], [5.64, 1.33, 16.85], [5.53, 3.91, 16.85], [5.75, 9.38, 16.85], [1.99, 3.91, 16.85], [1.77, 9.38, 16.85], [3.76, 1.41, 18.62], [0.0, 1.25, 18.62], [0.0, 9.3, 18.73], [3.76, 3.99, 18.73], [3.76, 6.57, 18.84], [0.0, 6.72, 18.84], [0.01, 2.62, 20.65], [3.77, 10.53, 20.49], [5.66, 6.65, 20.59], [1.86, 6.65, 20.58], [1.75, 9.21, 20.65], [1.99, 4.06, 20.62], [5.79, 9.21, 20.66], [5.54, 4.06, 20.61], [0.0, 6.71, 22.41], [3.76, 6.54, 22.26], [3.77, 4.03, 22.44], [0.03, 9.29, 22.65], [0.03, 1.25, 22.71], [3.76, 1.41, 22.45], [3.81, 8.24, 23.97], [0.0, 5.4, 24.44], [2.07, 1.22, 24.25], [5.48, 1.22, 24.23], [5.64, 3.81, 24.35], [5.83, 9.44, 24.5], [1.93, 3.84, 24.39], [1.77, 9.42, 24.49], [3.78, 1.42, 26.07], [3.8, 3.94, 26.04], [4.02, 6.47, 25.64], [0.12, 1.16, 48.75], [5.76, 2.16, 47.5], [0.11, 9.75, 47.51], [5.76, 4.57, 47.04], [5.75, 10.01, 45.93], [0.12, 4.33, 45.49], [5.75, 7.66, 45.4], [0.12, 1.96, 44.8], [0.11, 7.36, 43.84], [5.76, 2.32, 43.26], [0.12, 9.71, 43.18], [5.76, 4.67, 42.66], [5.76, 9.99, 41.61], [0.12, 4.39, 41.09], [5.76, 7.62, 41.06], [0.12, 2.02, 40.55], [0.11, 7.34, 39.49], [5.75, 2.3, 38.98], [0.12, 9.71, 38.95], [5.76, 4.67, 38.43], [5.76, 9.99, 37.38], [0.12, 4.39, 36.86], [5.76, 7.62, 36.83], [0.12, 2.02, 36.32], [0.11, 7.34, 35.26], [5.75, 2.3, 34.76], [0.12, 9.71, 34.73], [5.76, 4.67, 34.21], [5.76, 9.99, 33.16], [0.11, 4.39, 32.66], [5.74, 7.64, 32.57], [0.12, 2.02, 32.04], [0.12, 7.37, 31.0], [5.82, 2.3, 30.45], [0.13, 9.73, 30.48], [5.76, 4.66, 29.9], [5.86, 9.99, 28.81], [0.11, 4.48, 28.26], [5.86, 7.56, 28.39], [0.11, 6.58, 27.12], [3.88, 1.16, 48.75], [2.0, 2.16, 47.5], [3.87, 9.75, 47.51], [2.0, 4.57, 47.04], [1.99, 10.01, 45.93], [3.88, 4.33, 45.49], [1.99, 7.66, 45.4], [3.88, 1.96, 44.8], [3.87, 7.36, 43.84], [2.0, 2.32, 43.26], [3.88, 9.71, 43.18], [2.0, 4.67, 42.66], [2.0, 9.99, 41.61], [3.88, 4.39, 41.09], [2.0, 7.62, 41.06], [3.87, 2.02, 40.55], [3.87, 7.34, 39.49], [1.99, 2.3, 38.98], [3.88, 9.71, 38.95], [2.0, 4.67, 38.43], [2.0, 9.99, 37.38], [3.88, 4.39, 36.86], [2.0, 7.62, 36.83], [3.87, 2.02, 36.32], [3.87, 7.34, 35.26], [1.99, 2.3, 34.76], [3.88, 9.71, 34.73], [2.0, 4.67, 34.21], [2.0, 9.99, 33.16], [3.88, 4.38, 32.63], [2.03, 7.64, 32.57], [3.88, 2.02, 31.97], [3.88, 7.33, 30.98], [1.94, 2.3, 30.45], [3.88, 9.69, 30.26], [1.99, 4.66, 29.91], [1.92, 9.95, 28.78], [3.87, 4.29, 28.5], [1.92, 7.52, 28.36], [3.91, 8.22, 27.01]], "relaxed_positions_A": [[3.78, 6.37, 7.25], [3.76, 4.11, 7.77], [3.76, 1.55, 7.59], [3.76, 7.93, 9.08], [7.52, 5.18, 9.65], [2.06, 1.17, 9.43], [5.46, 1.18, 9.43], [5.6, 3.83, 9.39], [5.71, 9.4, 9.33], [1.92, 3.83, 9.38], [1.8, 9.39, 9.33], [3.76, 1.48, 11.2], [0.0, 1.29, 10.98], [0.0, 9.35, 11.09], [3.76, 4.07, 11.28], [3.76, 6.58, 11.3], [7.52, 6.78, 11.34], [0.0, 2.66, 13.09], [3.76, 0.0, 13.09], [5.64, 6.65, 13.09], [1.88, 6.65, 13.09], [1.77, 9.23, 13.09], [1.99, 4.07, 13.09], [5.75, 9.23, 13.09], [5.53, 4.07, 13.09], [0.0, 6.72, 14.86], [3.76, 6.57, 14.86], [3.76, 3.99, 14.97], [0.0, 9.3, 14.97], [0.0, 1.25, 15.08], [3.76, 1.41, 15.08], [3.76, 7.98, 16.85], [0.0, 5.32, 16.85], [1.88, 1.33, 16.85], [5.64, 1.33, 16.85], [5.53, 3.91, 16.85], [5.75, 9.38, 16.85], [1.99, 3.91, 16.85], [1.77, 9.38, 16.85], [3.76, 1.41, 18.62], [0.0, 1.25, 18.62], [0.0, 9.3, 18.73], [3.76, 3.99, 18.73], [3.76, 6.57, 18.84], [0.0, 6.72, 18.84], [0.0, 2.63, 20.66], [3.77, 10.53, 20.51], [5.66, 6.66, 20.6], [1.86, 6.66, 20.6], [1.74, 9.21, 20.63], [1.99, 4.06, 20.61], [5.79, 9.22, 20.65], [5.53, 4.06, 20.61], [0.0, 6.71, 22.42], [3.76, 6.56, 22.28], [3.77, 4.04, 22.46], [0.03, 9.3, 22.66], [0.03, 1.26, 22.69], [3.77, 1.43, 22.44], [3.81, 8.24, 24.02], [-0.0, 5.42, 24.49], [2.07, 1.24, 24.25], [5.48, 1.24, 24.22], [5.64, 3.82, 24.34], [5.83, 9.45, 24.48], [1.93, 3.85, 24.38], [1.77, 9.44, 24.47], [3.79, 1.43, 26.04], [3.8, 3.95, 26.06], [3.98, 6.46, 25.67], [0.12, 1.15, 48.75], [5.76, 2.14, 47.5], [0.11, 9.73, 47.51], [5.76, 4.56, 47.04], [5.75, 9.99, 45.93], [0.12, 4.31, 45.49], [5.75, 7.64, 45.4], [0.12, 1.94, 44.8], [0.11, 7.35, 43.83], [5.76, 2.3, 43.25], [0.12, 9.69, 43.18], [5.76, 4.66, 42.66], [5.76, 9.98, 41.61], [0.12, 4.38, 41.08], [5.75, 7.6, 41.06], [0.11, 2.0, 40.55], [0.11, 7.32, 39.49], [5.75, 2.28, 38.98], [0.12, 9.69, 38.95], [5.76, 4.66, 38.43], [5.76, 9.98, 37.38], [0.12, 4.38, 36.86], [5.75, 7.6, 36.83], [0.11, 2.0, 36.32], [0.11, 7.32, 35.26], [5.75, 2.28, 34.76], [0.12, 9.69, 34.73], [5.76, 4.66, 34.21], [5.76, 9.98, 33.15], [0.11, 4.38, 32.64], [5.74, 7.61, 32.58], [0.11, 2.01, 32.06], [0.12, 7.33, 31.02], [5.81, 2.29, 30.45], [0.12, 9.71, 30.52], [5.77, 4.64, 29.93], [5.85, 9.95, 28.86], [0.11, 4.44, 28.25], [5.84, 7.5, 28.46], [0.1, 6.56, 27.18], [3.88, 1.15, 48.75], [2.0, 2.14, 47.5], [3.87, 9.73, 47.51], [2.0, 4.56, 47.04], [1.99, 9.99, 45.93], [3.88, 4.31, 45.49], [1.99, 7.64, 45.4], [3.88, 1.94, 44.8], [3.87, 7.35, 43.83], [2.0, 2.3, 43.25], [3.88, 9.69, 43.18], [2.0, 4.66, 42.66], [2.0, 9.98, 41.61], [3.88, 4.38, 41.08], [1.99, 7.6, 41.06], [3.87, 2.0, 40.55], [3.87, 7.32, 39.49], [1.99, 2.28, 38.98], [3.88, 9.69, 38.95], [2.0, 4.66, 38.43], [2.0, 9.98, 37.38], [3.88, 4.38, 36.86], [1.99, 7.6, 36.83], [3.87, 2.0, 36.32], [3.87, 7.32, 35.26], [1.99, 2.28, 34.76], [3.88, 9.69, 34.73], [2.0, 4.66, 34.21], [2.0, 9.98, 33.15], [3.87, 4.37, 32.62], [2.01, 7.61, 32.59], [3.87, 2.02, 31.99], [3.87, 7.27, 31.03], [1.94, 2.29, 30.45], [3.87, 9.66, 30.32], [1.98, 4.64, 29.93], [1.9, 9.93, 28.85], [3.87, 4.26, 28.49], [1.92, 7.49, 28.42], [3.89, 8.18, 27.1]], "largest_force_eV_per_A": 0.031}, "notes_on_the_results": {"warnings": ["MgSc₂S₄'s bare levels, and so the dipole, are those of its partly filled plane, and may be far from a real surface's. So may the line-up, where the crystals hardly bond.", "Alone, the slab of MgSc₂S₄ has rearranged, moving an atom of S by 1.5 Å. Its bare levels are that slab's, and the work is measured against it."]}, "run_times": ["structure search with the learned potential PET-MAD and D3 (150 atoms): 450 s on 16 vCPUs (AMD EPYC).", "r²SCAN+rVV10 potentials and edges of a bulk crystal in our DFT code, 2 runs (8 to 14 atoms): 6 to 10 s each on 16 vCPUs (AMD EPYC, Intel Xeon).", "HSE06 band edges of a bulk crystal in our DFT code, 2 runs (8 to 14 atoms): 6 to 12 s each on 16 vCPUs (AMD EPYC).", "r²SCAN+rVV10 relaxation of a slab in our DFT code, 3 runs (70 to 150 atoms): 42 to 272 s each on 16 vCPUs (AMD EPYC).", "r²SCAN+rVV10 single point of a slab in our DFT code, 3 runs (70 to 150 atoms): 49 to 150 s each on 16 vCPUs (Intel Xeon)."]}